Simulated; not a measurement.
{"capacitor": "A film of polar (Pca2₁) Hf₀.₅Zr₀.₅O₂ (111), 6 cation planes thick, at the polar bulk's lattice, between Ru(0001) electrodes, polarised upwards, with one added H atom just under cation plane 6 (by its place in the cubic fluorite)", "model": "It's a periodic stack at 0 K, which starts as one domain with abrupt, coherent interfaces, though the search may move their outermost anions. One slab of the electrode joins the film's top to the next image's bottom, which shorts the capacitor. The cell's area is 45.3 Å², each plane has 4 of the film's cations, and the electrodes are strained onto it. The alloy is one ordered arrangement, with the same composition in every layer, so its gap can differ from a random alloy's. Unless a change is named, the film starts stoichiometric, with each face ending in a whole plane of O, one for each outermost cation. Its polar axis is at about 55° to its normal. Polarisation is counted from the cubic fluorite's, with every O kept between its two planes of cations.", "method": "Plane-wave PAW DFT in VASP 6.6.1 at 520 eV, with 4 irreducible k-points, Gaussian smearing of 0.15 eV and no spin. For each face the learned potential PET-MAD proposed structures, from a basin-hopping search of the registry and the outermost atoms' places, at one orientation of the electrode. Where it found several low ones, they were ranked by three DFT steps each, in a film of 4 cation planes whose middle was held as in the bulk. The whole stack's atoms and its third cell vector were then relaxed in r²SCAN+rVV10, with PET-MAD proposing the steps. Every other method is a single point on that structure. In that relaxed stack PET-MAD tried 24 places for the atom. After three DFT steps its best starts had 0.00 eV and 0.16 eV over the one that was relaxed in r²SCAN+rVV10, as a neutral cell. The defect repeats every 45 Å² (2.2×10¹⁴ cm⁻²), with its nearest image 7.1 Å away. A defect can trade electrons with the electrodes, and a charged one is then a sheet of charge, which can cost more than a dilute one would. The H comes from H₂ at 0 K, with no zero-point energy or correction of the molecule's binding. Where atoms took each other's sites, the defect is given where it ended. The bands' shifts are those of the electrostatic potential at the cations. A barrier is the distance from the Fermi level to the film's band edge, extrapolated to its outermost cations along the straight line of the electrostatic potential at its middle's atoms, whose slope is the field. In a polar (001) fluorite that line is fitted with a tail from each face, which falls to 31% a plane, so its field is the one that the middle would have without the faces' distortions. r²SCAN+rVV10's edges are those of a crystal that repeats the film's middle, on a Γ-centred mesh and without spin–orbit coupling. A layer's offset is null where it lacks a fifth or more of the bulk's anions.", "known_errors": "These energies have no measured values to be checked against. Faces of nearly the same energy can have very different barriers, and the search can miss a lower one. Between HfO₂, Hf₀.₅Zr₀.₅O₂ and ZrO₂ on one electrode, beyond the usual shift between those films, 30% of the barriers differed by over 0.25 eV (14% of their mean), and the worst by 2.5 eV, which can reverse the change on switching. So such a difference may come from the face that was found, and not from the film or electrode.", "numerical_checks": "The relaxation took 4 DFT points, and left a largest force of 0.024 eV/Å. A single point with spin, repeated with a tighter tolerance as it hadn't settled, ended with no moment over 0.05 µB.", "the_film's_bulk": {"lattice": "stress-free", "atoms_in_its_cell": 12, "that_cell's_r²SCAN+rVV10_edges_A": [5.245, 5.035, 5.057], "angles_deg": [90.0, 90.0, 90.0], "gaps_eV": {"r²SCAN+rVV10": 4.59, "PBEsol": 4.03, "LDA": 3.97, "RPBE": 4.14, "TASK": 5.33, "HSE06": 5.75}, "the_polar_phase's_r²SCAN+rVV10_polarisation_across_the_film_uC_per_cm2": 31.9, "its_PBEsol_optical_permittivity": 5.31}, "the_electrodes": {"crystal": "hcp Ru", "face": "Ru(0001)", "r²SCAN+rVV10_bulk_a_b_c_A": [2.699, 2.699, 4.255], "principal_strains_to_fit_the_film_percent": [2.6, -0.1], "atomic_planes": 6, "atoms_in_its_first_plane": {"Ru": 7}}, "energy_to_make_it_eV": {"r²SCAN+rVV10": 0.53, "PBEsol": 0.36, "LDA": 0.19, "RPBE": 0.81, "the_methods_agree_in_sign": "yes", "PBEsol_on_a_finer_k-mesh": 0.37}, "without_the_defect": {"outcome": "It stays polar, with 109% of the bulk's polarisation across its middle.", "r²SCAN+rVV10_barriers_at_the_bottom_and_top_eV": {"for_electrons": [1.82, 2.02], "for_holes": [2.77, 2.56]}, "r²SCAN+rVV10_upward_field_MV_per_cm": 1.4}, "r²SCAN+rVV10_surroundings": {"the_moved_or_added_atom": {"height_above_the_bottom_cation_plane_A": 13.07, "its_nearest_atoms_A": "O 0.97; O 2.08; O 2.12; O 2.32; O 2.44; O 2.46; Hf 2.49; Hf 2.59", "Bader_charge_e": 0.6}, "electrons_that_the_electrode's_own_atoms_gain_at_the_bottom_and_top_by_Bader": [0.04, 0.28], "cation_planes_from_the_bottom": {"height_A": [0.0, 2.97, 5.91, 8.86, 11.81, 14.84], "cations'_offset_above_their_layer's_anions_A": [0.15, 0.18, 0.17, 0.17, 0.17, 0.35], "that_offset_in_the_bulk_A": [0.17, 0.17, 0.17, 0.17, 0.17, 0.17], "states_at_the_Fermi_level_per_eV_and_cation": [0.092, 0.0054, 0.00028, 0.00031, 0.0067, 0.14], "cations'_mean_Bader_charge_e": [2.57, 2.67, 2.67, 2.67, 2.67, 2.46], "that_offset_without_the_defect_A": [0.16, 0.19, 0.18, 0.18, 0.18, 0.23], "the_defect's_shift_of_the_bands_against_the_Fermi_level_eV": [-0.03, -0.08, -0.14, -0.21, -0.29, -0.12]}}, "r²SCAN+rVV10_structure": {"formula": "O48Hf12Zr12Ru42H1", "cell_A": [[-3.486, 6.227, 0.0], [-7.27, 0.0, 0.0], [1.672, 1.513, 30.833]], "only_these_atoms_are_printed": "those within 4.5 Å of the defect", "atoms_x_y_z_A": "Zr -4.88 3.32 8.92; O -3.13 2.13 9.44; O -6.68 3.17 9.84; O -0.35 0.59 10.58; O -4.23 3.92 10.85; O -3.03 0.08 10.97; O -8.80 3.37 11.16; Hf -3.18 2.11 11.54; O -5.15 1.35 11.59; Zr -7.02 2.21 11.77; Zr -8.35 5.41 11.91; Hf -4.83 5.51 12.01; O -6.52 4.22 12.46; O -1.54 1.36 12.70; O -10.16 5.42 12.80; H -4.87 3.11 13.07; O -3.98 2.85 13.35; O -7.64 6.09 13.81; O -6.57 2.16 13.92; O -5.00 5.51 14.19; O -8.63 3.59 14.30; Hf -6.77 4.33 14.71; Zr -1.07 1.34 14.83; Zr -3.19 4.33 14.87; Hf -4.91 1.35 14.96; O -2.97 1.84 15.43; O -6.55 0.12 15.44; O -5.04 3.41 15.50; Ru -5.21 3.34 17.54"}, "run_times": ["r²SCAN+rVV10 relaxation of the film's bulk crystal in VASP (12 atoms): 830 s on 32 vCPUs (AMD EPYC).", "r²SCAN+rVV10, PBEsol, LDA, RPBE, TASK band edges of the film's bulk crystal in VASP (12 atoms): 117 s on 32 vCPUs (AMD EPYC).", "HSE06 band edges of the film's bulk crystal in VASP (12 atoms): 3,415 s on 32 vCPUs (AMD EPYC).", "r²SCAN+rVV10 Berry phases and PBEsol optical permittivity of the film's bulk crystal in VASP (12 atoms): 938 s on 32 vCPUs (AMD EPYC).", "r²SCAN+rVV10 relaxation of an electrode's bulk crystal in VASP (2 atoms): 217 s on 16 vCPUs (AMD EPYC).", "r²SCAN+rVV10 relaxation and single points of a molecule in VASP (2 atoms): 117 s on 16 vCPUs (AMD EPYC).", "search for an interface's structure with the learned potential PET-MAD, 2 runs (78 atoms): 348 to 415 s each on 32 vCPUs (AMD EPYC).", "first relaxation of a capacitor with the learned potential PET-MAD, 5 runs (90 to 114 atoms): 17 to 27 s each on 8 vCPUs (AMD EPYC, Intel Xeon).", "r²SCAN+rVV10 relaxation of a capacitor in VASP, with steps from PET-MAD, 7 runs (90 to 115 atoms): 1,007 to 2,560 s each on 32 vCPUs (AMD EPYC, Intel Xeon).", "search for a defect's site with the learned potential PET-MAD (114 atoms): 97 s on 32 vCPUs (Intel Xeon).", "r²SCAN+rVV10 single point of a capacitor in VASP, with Bader charges by critic2, 2 runs (114 to 115 atoms): 701 to 1,190 s each on 32 vCPUs (AMD EPYC, Intel Xeon).", "PBEsol, LDA, RPBE single points of a capacitor in VASP, 2 runs (114 to 115 atoms): 811 to 815 s each on 32 vCPUs (AMD EPYC).", "PBEsol single point of a capacitor in VASP, 2 runs (114 to 115 atoms): 1,158 to 1,480 s each on 32 vCPUs (AMD EPYC).", "r²SCAN+rVV10 single point of a capacitor with spin in VASP, 2 runs (114 to 115 atoms): 1,820 to 2,247 s each on 32 vCPUs (Intel Xeon).", "tighter r²SCAN+rVV10 single point of a capacitor with spin in VASP (115 atoms): 2,645 s on 32 vCPUs (AMD EPYC).", "TASK single point of a capacitor in VASP (114 atoms): 727 s on 32 vCPUs (Intel Xeon).", "r²SCAN+rVV10 band edges and Berry phase of a crystal that repeats the film's middle in VASP (12 atoms): 73 s on 32 vCPUs (AMD EPYC)."]}